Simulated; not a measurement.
{"formula": "Lu2Sc3S6", "space_group": "C2/m", "property": "orbital make-up of the electronic states", "method": {"name": "r²SCAN, with Löwdin's projections of the states", "program": "our DFT code", "known_error": "In our tests on 61 crystals, our DFT code and VASP agreed within 0.05 eV on a centre and 1 point on a share nine times in ten, but another choice of orbitals often changes a share by 10 to 60% of itself, and typically moves a centre by 0.1 eV, or by 0.3 for an early metal's d and 0.7 for a metal's p."}, "notes": ["Our DFT code projects the states on free atoms' orbitals, made orthogonal by Löwdin's method, and our own script averages over energy, so counts and shares are approximate.", "A shell's centre is the mean energy of the middle 80% of its filled states, over all its element's atoms, and its marks are the means around their 10% and 90% points. Its count includes its share of the bonds, so a formally empty shell has one too.", "Energies are from the Fermi level, and states are counted down to −12 eV, or −17 for Lu 5d, Sc 3d and S 3p. A shell may have gaps between its marks, so its centre is a mean and needn't be a level. Weight in a distant band can pull a mark far out, and the centre too.", "Densities of states are of both spins, and are converged to about 5%, except beside narrow peaks and in dips. Those at the Fermi level are averaged over about 0.1 eV, so beside a steep edge they take in its tail.", "The rest of the states lies in shells that aren't named, such as most elements' outer s, or in no orbital, as between the atoms. Most metals' empty p shells aren't projected on, so their neighbours' counts and shares take in part of that weight.", "The d shells of Lu and Sc are wide enough to take in part of the neighbours' states, so their weight in the filled states and at the Fermi level can be too high.", "r²SCAN puts Lu's filled 4f levels too high, so their centre is too shallow.", "These states are calculated without spin–orbit coupling, which would split Lu 4f."], "structure": {"cell": {"a": 6.433, "b": 11.117, "c": 6.487, "beta": 109.3}, "sites": [["Lu", "4g", 0, 0.1661, 0], ["Sc", "2c", 0, 0, 0.5], ["Sc", "4h", 0, 0.3372, 0.5], ["S", "4i", 0.2531, 0, 0.2534], ["S", "8j", 0.2472, 0.1668, 0.7421]], "relaxed_in": "r²SCAN", "starting_structure": "a guess, made by putting other elements into another crystal's structure, and relaxing or resizing it with learned potentials"}, "values": {"filled_shells": {"Lu 5d": {"electrons_per_atom": 2.2, "centre_eV": null, "lower_mark_eV": null, "upper_mark_eV": -0.5}, "Lu 4f": {"electrons_per_atom": 14.0, "centre_eV": -6.01, "lower_mark_eV": -6.1, "upper_mark_eV": -5.9}, "Sc 3d": {"electrons_per_atom": 1.8, "centre_eV": null, "lower_mark_eV": null, "upper_mark_eV": -0.2}, "S 3p": {"electrons_per_atom": 4.7, "centre_eV": -5.02, "lower_mark_eV": -6.5, "upper_mark_eV": -3.7}}, "states_at_the_fermi_level_per_eV_per_atom": 0.42, "mean_states_per_eV_per_atom_in_ranges_from_the_fermi_level": {"−1.5 to 0 eV": 0.18, "−0.3 to 0 eV": 0.37, "0 to 0.3 eV": 0.45, "0 to 1.5 eV": 0.58}, "shares_at_the_fermi_level_percent": {"Sc 3d": 63, "Lu 5d": 22, "S 3p": 9, "the rest": 6}, "states_at_the_fermi_level_per_eV_per_atom_of_its_element": {"Lu 5d": 0.5, "Lu 4f": 0.003, "Sc 3d": 0.97, "S 3p": 0.067}}, "ground_state": {"method": "r²SCAN", "program": "our DFT code", "energy_above_hull_meV_per_atom": 0, "magnetic_order": "none"}, "notes_on_the_results": {"notes": ["Part of Lu 5d lies far down, among the s bands, which pull its lower mark down to −14.6 eV, and can pull its centre too, which comes out at −5.65 eV, so neither is given as a value.", "Part of Sc 3d lies far down, among the s bands, which pull its lower mark down to −10.0 eV, and can pull its centre too, which comes out at −3.79 eV, so neither is given as a value.", "Within 1.5 eV of the Fermi level the density of states, per eV and atom and averaged over about 0.1 eV, is highest (1.03) at the upper end of that range. Unaveraged, it is under 0.002, as in a gap or a very light band, from about −2.82 to −1.42 eV."]}, "run_times": {"this_property": ["Our DFT code, r²SCAN single point with density of states (11 atoms, 294 k-points, 1,859-point k-mesh for the density of states): 75 s on 16 vCPUs (Intel Xeon)."]}}